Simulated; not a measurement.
{"material": "P4₂/mnm SnO₂(110) on Pmc2₁ AlGaN₂(010) [wurtzite (10-10)]", "family": "junctions of semiconductors and insulators", "design": {"substrate": "AlGaN2", "film": "SnO2", "fit": 1}, "method": "One abrupt interface between two stoichiometric slabs in vacuum, at 0 K, with the film strained to the substrate. Indices are on the axes of each space group's standard setting. Each crystal was relaxed beforehand in r²SCAN+rVV10 in VASP. The learned potential PET-MAD ranked its faces and endings, and with D3 chose the arrangement, and but for magnetic metals and some other magnets set the film's thinning and inner displacements and each slab's far face, which DFT holds as they are. r²SCAN+rVV10 in our DFT code (PAW, 480 eV, dipole correction) relaxed up to 6 Å on each side of the interface, and the same atoms of each slab alone, for up to three pairs of endings. The values are those of the pair with the highest work of separation less the cost of its two cuts, which is the potential's less what the bare slabs gain in DFT. Band edges are those of the unstrained bulk crystals in HSE06, plus any spin–orbit shift from r²SCAN in VASP, lined up by the atoms' potentials in each slab's middle, and followed to the interface along any field there.", "check_against_measurements": {"summary": "The valence offsets were compared with published measurements on 103 pairs, whatever face was measured, and the conduction offsets on 40, many of them derived from measured gaps. They were 0.91 and 0.93 eV off (root mean square). Half of the valence offsets were within 0.38 eV, but 19 missed by over 1 eV, and the worst by 3.9 eV. Sorted afterwards, those with a face that is said to be made neutral by a partly filled plane, or with a warning of a field, did no better than predicting no change, and those with a gap of over 6 eV were about 1.2 eV off. The work and the dipole are unchecked. About a fifth of the library was added after this comparison: most of its magnets, ordered alloys and semimetals, every crystal of over 24 atoms, and those with Pr, Nd or a noble gas.", "properties": {"valence offset": {"bar": "missed, with a mean error in a change of 0.92 eV, against a bar of 0.35 and 1.76 for predicting no change", "least_change_taken_as_resolved": "0.95 eV"}, "conduction offset": {"bar": "missed, with a mean error in a change of 0.70 eV, against a bar of 0.35 and 1.42 for predicting no change", "least_change_taken_as_resolved": "0.95 eV"}}}, "warnings": ["Under this face, AlGaN₂'s ordered cell has planes with unlike shares of Ga and Al, where a random alloy's are alike. So its bare levels and the values belong to this ordering and ending, and needn't be the alloy's.", "AlGaN₂ is a small ordered cell, which stands for a crystal whose mixed atoms are usually disordered. Its gap and band edges may differ from a random one's by a few tenths of an eV.", "Nothing tests how far the two crystals would react in time, or whether this interface could be grown. Other faces, endings or oxygen contents can give very different values."], "substrate": {"formula": "AlGaN2", "space_group": "Pmc2_1", "lattice_lengths_A": [3.141, 5.435, 5.088], "face": "(010)", "cells_in_the_ending": 1, "outer_planes_before_relaxing": "GaN, AlN at 0.9 Å, AlN at 2.7 Å", "on_the_relaxed_bare_face": "each element's outermost atom lies at a depth of 0.0 Å for N, 0.2 Å for Ga and 0.8 Å for Al", "hse06_gap_eV": 4.39, "r2scan_rvv10_gap_without_spin_orbit_coupling_eV": 3.55, "spin_orbit_coupling_included": true, "bare_ionisation_energy_eV": 6.84, "bare_electron_affinity_eV": 2.45}, "film": {"formula": "SnO2", "space_group": "P4_2/mnm", "lattice_lengths_A": [4.752, 4.752, 3.205], "face": "(110)", "cells_in_the_ending": 1, "outer_planes_before_relaxing": "O, Sn₂O₂ at 1.3 Å, O at 2.6 Å", "on_the_relaxed_bare_face": "each element's outermost atom lies at a depth of 0.0 Å for O and 1.2 Å for Sn", "note": "The lattice lengths are the unstrained crystal's, and the bare levels the strained film's.", "hse06_gap_eV": 2.85, "r2scan_rvv10_gap_without_spin_orbit_coupling_eV": 1.75, "spin_orbit_coupling_included": true, "bare_ionisation_energy_eV": 9.21, "bare_electron_affinity_eV": 6.36}, "fit": "3 cells of SnO₂(110) on 4 of AlGaN₂(010), with [001] along [100], in 63.9 Å² and 236 atoms; the film is strained by +0.9% and −2.0% in the plane and +0.9% along its normal", "values": {"valence_offset_eV": -1.35, "conduction_offset_eV": -2.88, "work_of_separation_J_per_m2": 1.35, "shortest_distance_across_A": 1.84, "interface_dipole_eV": 1.02, "alignment": "staggered (type II), with the lower conduction edge in SnO₂ and the higher valence edge in AlGaN₂"}, "standard_errors": {}, "definitions": {"valence_offset_eV": "The film's valence edge less the substrate's.", "conduction_offset_eV": "The film's conduction edge less the substrate's.", "work_of_separation_J_per_m2": "The energy to part the interface into two relaxed slabs, with the film still strained.", "shortest_distance_across_A": "The shortest distance between an atom of the substrate and one of the film.", "interface_dipole_eV": "How far joining raises the film's levels against the substrate's, from where a common vacuum level puts them."}, "search": ["the learned potential PET-MAD, with D3's dispersion, relaxed 32 placings, and has a work of separation of 1.29 J/m² for this one", "AlGaN₂ ends, before relaxing and in one cell of its face, in GaN, AlN at 0.9 Å, AlN at 2.7 Å", "SnO₂ ends, before relaxing and in one cell of its face, in O, Sn₂O₂ at 1.3 Å, O at 2.6 Å", "AlGaN₂'s indices are on its ordered cell's axes, and its (010) is the (10-10) face of its parent wurtzite"], "other_endings": [], "bonding": "shortest distance across 1.84 Å (O–Ga, the film's atom first); contacts within 1.17 times their covalent radii and 0.7 Å of both atoms' shortest: O–Ga 4.7 per nm² at 1.84–1.98 Å, Sn–N 3.1 per nm² at 2.31–2.41 Å", "structure": {"cell_A": [[3.141, 0.0, 0.0], [0.0, 20.351, 0.0], [0.0, 0.0, 56.0]], "symbols": "Ga N Al N N Al N Ga Ga N Al N N Al N Ga Ga N Al N N Al N Ga Ga N Al N N Al N Ga Ga N Al N N Al N Ga Ga N Al N N Al N Ga Ga N Al N N Al N Ga Ga N Al N N Al N Ga Ga N Al N N Al N Ga Ga N Al N N Al N Ga Ga N Al N N Al N Ga Ga N Al N N Al N Ga Ga N Al N N Al N Ga Ga N Al N N Al N Ga Ga N Al N N Al N Ga Ga N Al N N Al N Ga O Sn Sn O O O O Sn Sn O O O O Sn Sn O O O O Sn Sn O O O O Sn Sn O O O O Sn Sn O O O O Sn Sn O O O O Sn Sn O O O O Sn Sn O O O O Sn Sn O O O O Sn Sn O O O O Sn Sn O O O O Sn Sn O O O O Sn Sn O O O O Sn Sn O O O O Sn Sn O O O O Sn Sn O O O O Sn Sn O O O", "substrate_atoms": 128, "positions_from_the_learned_potential_A": [[3.14, 0.17, 7.76], [0.0, 1.96, 7.55], [1.57, 2.53, 8.31], [1.57, 4.42, 8.42], [1.57, 1.89, 10.15], [1.57, 0.01, 10.24], [3.14, 4.5, 11.06], [3.14, 2.53, 11.08], [0.0, 0.0, 12.92], [0.0, 1.96, 12.95], [1.57, 2.54, 13.82], [1.57, 4.43, 13.86], [1.57, 1.89, 15.59], [1.57, 0.0, 15.63], [0.0, 4.51, 16.5], [0.0, 2.55, 16.53], [0.0, 0.0, 18.36], [0.0, 1.96, 18.39], [1.57, 2.54, 19.26], [1.57, 4.43, 19.3], [1.57, 1.89, 21.02], [1.57, 0.0, 21.06], [0.0, 4.51, 21.93], [0.0, 2.55, 21.96], [0.0, 20.31, 23.86], [0.0, 1.91, 23.82], [1.57, 2.53, 24.66], [1.57, 4.4, 24.55], [1.57, 2.0, 26.5], [1.57, 0.12, 26.7], [3.14, 4.72, 26.97], [0.0, 2.87, 27.22], [3.14, 5.26, 7.76], [0.0, 7.05, 7.55], [1.57, 7.62, 8.31], [1.57, 9.51, 8.42], [1.57, 6.98, 10.15], [1.57, 5.1, 10.24], [3.14, 9.59, 11.06], [3.14, 7.62, 11.08], [0.0, 5.09, 12.92], [0.0, 7.05, 12.95], [1.57, 7.63, 13.82], [1.57, 9.52, 13.86], [1.57, 6.98, 15.59], [1.57, 5.09, 15.63], [0.0, 9.6, 16.5], [0.0, 7.63, 16.53], [0.0, 5.09, 18.36], [0.0, 7.05, 18.39], [1.57, 7.63, 19.26], [1.57, 9.52, 19.3], [1.57, 6.98, 21.02], [1.57, 5.09, 21.06], [0.0, 9.6, 21.93], [0.0, 7.63, 21.96], [3.14, 5.08, 23.74], [0.0, 7.04, 23.76], [1.57, 7.7, 24.51], [1.57, 9.55, 24.58], [1.57, 6.98, 26.22], [1.57, 5.14, 26.28], [3.14, 9.41, 27.06], [0.0, 7.63, 26.93], [3.14, 10.35, 7.76], [0.0, 12.14, 7.55], [1.57, 12.71, 8.31], [1.57, 14.6, 8.42], [1.57, 12.07, 10.15], [1.57, 10.19, 10.24], [3.14, 14.67, 11.06], [3.14, 12.71, 11.08], [0.0, 10.18, 12.92], [0.0, 12.14, 12.95], [1.57, 12.72, 13.82], [1.57, 14.61, 13.86], [1.57, 12.06, 15.59], [1.57, 10.18, 15.63], [0.0, 14.68, 16.5], [0.0, 12.72, 16.53], [0.0, 10.18, 18.36], [0.0, 12.14, 18.39], [1.57, 12.72, 19.26], [1.57, 14.61, 19.3], [1.57, 12.06, 21.02], [1.57, 10.18, 21.06], [0.0, 14.68, 21.93], [0.0, 12.72, 21.96], [3.14, 10.24, 23.75], [3.14, 12.18, 23.83], [1.57, 12.73, 24.73], [1.57, 14.62, 24.91], [1.57, 11.94, 26.44], [1.57, 10.06, 26.41], [3.14, 14.39, 27.74], [3.14, 12.46, 27.4], [3.14, 15.43, 7.76], [0.0, 17.23, 7.55], [1.57, 17.79, 8.31], [1.57, 19.69, 8.42], [1.57, 17.16, 10.15], [1.57, 15.28, 10.24], [3.14, 19.76, 11.06], [3.14, 17.79, 11.08], [0.0, 15.27, 12.92], [0.0, 17.23, 12.95], [1.57, 17.81, 13.82], [1.57, 19.7, 13.86], [1.57, 17.15, 15.59], [1.57, 15.26, 15.63], [0.0, 19.77, 16.5], [0.0, 17.81, 16.53], [0.0, 15.27, 18.36], [0.0, 17.23, 18.39], [1.57, 17.81, 19.26], [1.57, 19.7, 19.3], [1.57, 17.15, 21.02], [1.57, 15.26, 21.06], [0.0, 19.77, 21.93], [0.0, 17.81, 21.96], [3.14, 15.25, 23.9], [0.0, 17.22, 23.85], [1.57, 17.78, 24.78], [1.57, 19.7, 24.88], [1.57, 17.12, 26.57], [1.57, 15.15, 26.84], [3.14, 19.94, 27.63], [3.14, 17.97, 27.37], [3.14, 7.17, 48.45], [3.14, 10.56, 47.0], [1.57, 7.17, 47.26], [1.57, 11.82, 47.26], [1.57, 9.3, 47.26], [3.14, 7.17, 45.81], [0.0, 10.57, 45.0], [3.14, 13.96, 43.75], [1.57, 10.56, 43.67], [1.57, 8.5, 43.71], [1.57, 12.62, 43.7], [0.0, 10.57, 42.39], [0.0, 13.96, 41.65], [0.0, 10.57, 40.33], [1.57, 13.96, 40.33], [1.57, 11.88, 40.33], [1.57, 9.25, 40.33], [0.0, 13.96, 39.0], [0.0, 10.57, 38.26], [0.0, 13.96, 36.94], [1.57, 10.57, 36.94], [1.57, 8.49, 36.94], [1.57, 12.64, 36.93], [0.0, 10.57, 35.61], [0.0, 13.96, 34.87], [3.14, 10.57, 33.55], [1.57, 13.97, 33.52], [1.57, 11.87, 33.48], [1.57, 9.23, 33.52], [0.0, 13.96, 32.2], [3.14, 10.48, 31.43], [3.14, 14.11, 30.06], [1.57, 10.74, 30.13], [1.57, 8.5, 29.92], [1.57, 12.81, 30.12], [3.14, 11.18, 28.89], [3.14, 0.39, 48.45], [3.14, 3.78, 47.0], [1.57, 0.39, 47.26], [1.57, 5.04, 47.26], [1.57, 2.52, 47.26], [3.14, 0.39, 45.81], [0.0, 3.78, 45.0], [3.14, 7.17, 43.75], [1.57, 3.78, 43.67], [1.57, 1.72, 43.71], [1.57, 5.84, 43.7], [0.0, 3.78, 42.39], [0.0, 7.18, 41.65], [0.0, 3.78, 40.33], [1.57, 7.17, 40.33], [1.57, 5.1, 40.33], [1.57, 2.47, 40.33], [0.0, 7.17, 39.0], [0.0, 3.78, 38.26], [0.0, 7.17, 36.94], [1.57, 3.78, 36.94], [1.57, 1.71, 36.94], [1.57, 5.86, 36.93], [0.0, 3.78, 35.61], [0.0, 7.18, 34.87], [3.14, 3.77, 33.59], [1.57, 7.17, 33.59], [1.57, 5.12, 33.55], [1.57, 2.47, 33.5], [0.0, 7.18, 32.23], [0.0, 3.86, 31.53], [0.0, 7.17, 30.24], [1.57, 3.62, 30.25], [1.57, 1.52, 30.04], [1.57, 5.84, 29.99], [0.0, 3.29, 29.06], [3.14, 13.96, 48.45], [3.14, 17.34, 47.0], [1.57, 13.95, 47.26], [1.57, 18.6, 47.26], [1.57, 16.08, 47.26], [3.14, 13.95, 45.81], [0.0, 17.35, 45.0], [3.14, 0.39, 43.75], [1.57, 17.35, 43.67], [1.57, 15.29, 43.71], [1.57, 19.41, 43.7], [0.0, 17.35, 42.39], [0.0, 0.39, 41.65], [0.0, 17.35, 40.33], [1.57, 0.39, 40.33], [1.57, 18.67, 40.33], [1.57, 16.03, 40.33], [0.0, 0.39, 39.0], [0.0, 17.35, 38.26], [0.0, 0.39, 36.94], [1.57, 17.35, 36.94], [1.57, 15.28, 36.94], [1.57, 19.42, 36.93], [0.0, 17.35, 35.61], [0.0, 0.39, 34.87], [3.14, 17.35, 33.62], [1.57, 0.37, 33.51], [1.57, 18.67, 33.59], [1.57, 16.03, 33.58], [0.0, 0.38, 32.16], [3.14, 17.38, 31.61], [3.14, 0.22, 29.99], [1.57, 17.33, 30.35], [1.57, 15.35, 30.29], [1.57, 19.32, 30.18], [3.14, 17.24, 29.06]], "relaxed_positions_A": [[3.14, 0.17, 7.76], [0.0, 1.96, 7.55], [1.57, 2.53, 8.31], [1.57, 4.42, 8.42], [1.57, 1.89, 10.15], [1.57, 0.01, 10.24], [3.14, 4.5, 11.06], [3.14, 2.53, 11.08], [0.0, 0.0, 12.92], [0.0, 1.96, 12.95], [1.57, 2.54, 13.82], [1.57, 4.43, 13.86], [1.57, 1.89, 15.59], [1.57, 0.0, 15.63], [0.0, 4.51, 16.5], [0.0, 2.55, 16.53], [0.0, 0.0, 18.36], [0.0, 1.96, 18.39], [1.57, 2.54, 19.26], [1.57, 4.43, 19.3], [1.57, 1.89, 21.02], [1.57, 0.0, 21.06], [0.0, 4.51, 21.93], [0.0, 2.55, 21.96], [-0.0, 20.31, 23.86], [-0.0, 1.91, 23.82], [1.57, 2.53, 24.66], [1.57, 4.4, 24.56], [1.57, 1.99, 26.5], [1.57, 0.12, 26.69], [3.14, 4.71, 26.98], [-0.0, 2.87, 27.2], [3.14, 5.26, 7.76], [0.0, 7.05, 7.55], [1.57, 7.62, 8.31], [1.57, 9.51, 8.42], [1.57, 6.98, 10.15], [1.57, 5.1, 10.24], [3.14, 9.59, 11.06], [3.14, 7.62, 11.08], [0.0, 5.09, 12.92], [0.0, 7.05, 12.95], [1.57, 7.63, 13.82], [1.57, 9.52, 13.86], [1.57, 6.98, 15.59], [1.57, 5.09, 15.63], [0.0, 9.6, 16.5], [0.0, 7.63, 16.53], [0.0, 5.09, 18.36], [0.0, 7.05, 18.39], [1.57, 7.63, 19.26], [1.57, 9.52, 19.3], [1.57, 6.98, 21.02], [1.57, 5.09, 21.06], [0.0, 9.6, 21.93], [0.0, 7.63, 21.96], [3.14, 5.09, 23.74], [-0.0, 7.04, 23.77], [1.57, 7.69, 24.54], [1.57, 9.55, 24.59], [1.57, 6.99, 26.26], [1.57, 5.16, 26.29], [3.14, 9.4, 27.04], [-0.0, 7.6, 27.04], [3.14, 10.35, 7.76], [0.0, 12.14, 7.55], [1.57, 12.71, 8.31], [1.57, 14.6, 8.42], [1.57, 12.07, 10.15], [1.57, 10.19, 10.24], [3.14, 14.67, 11.06], [3.14, 12.71, 11.08], [0.0, 10.18, 12.92], [0.0, 12.14, 12.95], [1.57, 12.72, 13.82], [1.57, 14.61, 13.86], [1.57, 12.06, 15.59], [1.57, 10.18, 15.63], [0.0, 14.68, 16.5], [0.0, 12.72, 16.53], [0.0, 10.18, 18.36], [0.0, 12.14, 18.39], [1.57, 12.72, 19.26], [1.57, 14.61, 19.3], [1.57, 12.06, 21.02], [1.57, 10.18, 21.06], [0.0, 14.68, 21.93], [0.0, 12.72, 21.96], [3.14, 10.23, 23.74], [3.14, 12.19, 23.83], [1.57, 12.73, 24.73], [1.57, 14.62, 24.92], [1.57, 11.95, 26.44], [1.57, 10.06, 26.41], [3.14, 14.38, 27.75], [3.14, 12.45, 27.39], [3.14, 15.43, 7.76], [0.0, 17.23, 7.55], [1.57, 17.79, 8.31], [1.57, 19.69, 8.42], [1.57, 17.16, 10.15], [1.57, 15.28, 10.24], [3.14, 19.76, 11.06], [3.14, 17.79, 11.08], [0.0, 15.27, 12.92], [0.0, 17.23, 12.95], [1.57, 17.81, 13.82], [1.57, 19.7, 13.86], [1.57, 17.15, 15.59], [1.57, 15.26, 15.63], [0.0, 19.77, 16.5], [0.0, 17.81, 16.53], [0.0, 15.27, 18.36], [0.0, 17.23, 18.39], [1.57, 17.81, 19.26], [1.57, 19.7, 19.3], [1.57, 17.15, 21.02], [1.57, 15.26, 21.06], [0.0, 19.77, 21.93], [0.0, 17.81, 21.96], [3.14, 15.25, 23.89], [-0.0, 17.22, 23.86], [1.57, 17.77, 24.77], [1.57, 19.69, 24.89], [1.57, 17.11, 26.57], [1.57, 15.14, 26.83], [3.14, 19.93, 27.63], [3.14, 17.96, 27.37], [3.14, 7.17, 48.44], [3.14, 10.56, 46.99], [1.57, 7.16, 47.26], [1.57, 11.81, 47.26], [1.57, 9.3, 47.25], [3.14, 7.16, 45.81], [-0.0, 10.56, 44.99], [3.14, 13.95, 43.75], [1.57, 10.56, 43.66], [1.57, 8.5, 43.7], [1.57, 12.62, 43.7], [0.0, 10.56, 42.39], [0.0, 13.95, 41.64], [0.0, 10.56, 40.32], [1.57, 13.95, 40.32], [1.57, 11.88, 40.32], [1.57, 9.24, 40.32], [0.0, 13.95, 39.0], [0.0, 10.56, 38.25], [0.0, 13.95, 36.93], [1.57, 10.56, 36.93], [1.57, 8.49, 36.93], [1.57, 12.64, 36.93], [0.0, 10.56, 35.61], [0.0, 13.95, 34.86], [3.14, 10.56, 33.53], [1.57, 13.97, 33.51], [1.57, 11.87, 33.51], [1.57, 9.23, 33.53], [0.0, 13.95, 32.19], [3.14, 10.52, 31.44], [3.14, 14.11, 30.04], [1.57, 10.73, 30.13], [1.57, 8.52, 29.97], [1.57, 12.81, 30.11], [3.14, 11.14, 28.88], [3.14, 0.38, 48.44], [3.14, 3.77, 46.99], [1.57, 0.38, 47.26], [1.57, 5.03, 47.26], [1.57, 2.51, 47.25], [3.14, 0.38, 45.81], [-0.0, 3.78, 44.99], [3.14, 7.17, 43.75], [1.57, 3.77, 43.66], [1.57, 1.71, 43.7], [1.57, 5.84, 43.7], [0.0, 3.78, 42.39], [0.0, 7.17, 41.64], [0.0, 3.78, 40.32], [1.57, 7.17, 40.32], [1.57, 5.09, 40.32], [1.57, 2.46, 40.32], [0.0, 7.17, 39.0], [0.0, 3.78, 38.25], [0.0, 7.17, 36.93], [1.57, 3.78, 36.93], [1.57, 1.7, 36.93], [1.57, 5.85, 36.93], [0.0, 3.78, 35.61], [0.0, 7.17, 34.86], [3.14, 3.77, 33.58], [1.57, 7.17, 33.56], [1.57, 5.11, 33.56], [1.57, 2.46, 33.52], [0.0, 7.17, 32.21], [-0.0, 3.82, 31.53], [0.0, 7.16, 30.19], [1.57, 3.63, 30.24], [1.57, 1.51, 30.05], [1.57, 5.81, 30.02], [-0.0, 3.27, 29.06], [3.14, 13.95, 48.44], [3.14, 17.34, 46.99], [1.57, 13.95, 47.26], [1.57, 18.6, 47.26], [1.57, 16.08, 47.25], [3.14, 13.95, 45.81], [-0.0, 17.34, 44.99], [3.14, 0.38, 43.75], [1.57, 17.34, 43.66], [1.57, 15.28, 43.7], [1.57, 19.4, 43.7], [0.0, 17.34, 42.39], [0.0, 0.39, 41.64], [0.0, 17.34, 40.32], [1.57, 0.39, 40.32], [1.57, 18.66, 40.32], [1.57, 16.03, 40.32], [0.0, 0.38, 39.0], [0.0, 17.35, 38.25], [0.0, 0.39, 36.93], [1.57, 17.34, 36.93], [1.57, 15.27, 36.93], [1.57, 19.42, 36.93], [0.0, 17.34, 35.61], [0.0, 0.39, 34.86], [3.14, 17.35, 33.61], [1.57, 0.37, 33.49], [1.57, 18.67, 33.59], [1.57, 16.02, 33.59], [-0.0, 0.37, 32.16], [3.14, 17.37, 31.61], [3.14, 0.22, 29.96], [1.57, 17.33, 30.35], [1.57, 15.34, 30.3], [1.57, 19.31, 30.19], [3.14, 17.24, 29.06]], "largest_force_eV_per_A": 0.027}, "run_times": ["structure search with the learned potential PET-MAD and D3 (236 atoms): 674 s on 16 vCPUs (AMD EPYC).", "r²SCAN+rVV10 potentials and edges of a bulk crystal in our DFT code, 2 runs (6 to 8 atoms): 5 to 6 s each on 16 vCPUs (AMD EPYC, Intel Xeon).", "HSE06 band edges of a bulk crystal in our DFT code, 2 runs (6 to 8 atoms): 5 to 7 s each on 16 vCPUs (AMD EPYC).", "r²SCAN+rVV10 relaxation of a slab in our DFT code, 3 runs (108 to 236 atoms): 240 to 1,470 s each on 16 vCPUs (AMD EPYC, Intel Xeon).", "r²SCAN+rVV10 single point of a slab in our DFT code (236 atoms): 225 s on 60 vCPUs (AMD EPYC).", "r²SCAN+rVV10 single point of a slab in our DFT code, 2 runs (108 to 128 atoms): 97 to 159 s each on 16 vCPUs (AMD EPYC, Intel Xeon)."]}